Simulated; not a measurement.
{"material": "P6₃/mmc BaNiO₃(10-10) on Pcca BiGaO₃(010)", "family": "junctions of semiconductors and insulators", "design": {"substrate": "BiGaO3", "film": "BaNiO3", "fit": 1}, "method": "One abrupt interface between two stoichiometric slabs in vacuum, at 0 K, with the film strained to the substrate. Indices are on the axes of each space group's standard setting. Each crystal was relaxed beforehand in r²SCAN+rVV10 in VASP. The learned potential PET-MAD ranked its faces and endings, and with D3 chose the arrangement, and but for magnetic metals and some other magnets set the film's thinning and inner displacements and each slab's far face, which DFT holds as they are. r²SCAN+rVV10 in our DFT code (PAW, 480 eV, dipole correction) relaxed up to 6 Å on each side of the interface, and the same atoms of each slab alone, for up to three pairs of endings. The values are those of the pair with the highest work of separation less the cost of its two cuts, which is the potential's less what the bare slabs gain in DFT. Band edges are those of the unstrained bulk crystals in HSE06, plus any spin–orbit shift from r²SCAN in VASP, lined up by the atoms' potentials in each slab's middle, and followed to the interface along any field there.", "check_against_measurements": {"summary": "The valence offsets were compared with published measurements on 103 pairs, whatever face was measured, and the conduction offsets on 40, many of them derived from measured gaps. They were 0.91 and 0.93 eV off (root mean square). Half of the valence offsets were within 0.38 eV, but 19 missed by over 1 eV, and the worst by 3.9 eV. Sorted afterwards, those with a face that is said to be made neutral by a partly filled plane, or with a warning of a field, did no better than predicting no change, and those with a gap of over 6 eV were about 1.2 eV off. The work and the dipole are unchecked. About a fifth of the library was added after this comparison: most of its magnets, ordered alloys and semimetals, every crystal of over 24 atoms, and those with Pr, Nd or a noble gas.", "properties": {"valence offset": {"bar": "missed, with a mean error in a change of 0.92 eV, against a bar of 0.35 and 1.76 for predicting no change", "least_change_taken_as_resolved": "0.95 eV"}, "conduction offset": {"bar": "missed, with a mean error in a change of 0.70 eV, against a bar of 0.35 and 1.42 for predicting no change", "least_change_taken_as_resolved": "0.95 eV"}}}, "warnings": ["Nothing tests how far the two crystals would react in time, or whether this interface could be grown. Other faces, endings or oxygen contents can give very different values."], "caution": "Some of these results are doubtful; see the notes after them.", "substrate": {"formula": "BiGaO3", "space_group": "Pcca", "lattice_lengths_A": [5.413, 5.143, 9.878], "face": "(010)", "cells_in_the_ending": 1, "outer_planes_before_relaxing": "Bi₂, O₄ at 1.2 Å, O₂ at 1.9 Å, Ga₄ at 2.6 Å (the cut goes through a plane of Bi₄, and leaves it partly filled, with Bi₂)", "on_the_relaxed_bare_face": "each element's outermost atom lies at a depth of 0.0 Å for Bi, 0.7 Å for O and 2.2 Å for Ga", "hse06_gap_eV": 2.94, "r2scan_rvv10_gap_without_spin_orbit_coupling_eV": 2.34, "spin_orbit_coupling_included": true, "bare_ionisation_energy_eV": 5.41, "bare_electron_affinity_eV": 2.47}, "film": {"formula": "BaNiO3", "space_group": "P6_3/mmc", "lattice_lengths_A": [5.616, 5.616, 4.764], "face": "(10-10)", "cells_in_the_ending": 1, "outer_planes_before_relaxing": "BaO, O₂ at 0.9 Å, Ni₂ at 1.6 Å, O₂ at 2.3 Å", "on_the_relaxed_bare_face": "each element's outermost atom lies at a depth of 0.0 Å for Ba, 0.0 Å for O and 1.4 Å for Ni", "note": "The lattice lengths are the unstrained crystal's, and the bare levels the strained film's.", "hse06_gap_eV": 3.2, "r2scan_rvv10_gap_without_spin_orbit_coupling_eV": 1.62, "spin_orbit_coupling_included": true, "bare_ionisation_energy_eV": 5.19, "bare_electron_affinity_eV": 2.0}, "fit": "2 cells of BaNiO₃(10-10) on 1 of BiGaO₃(010), with [1-210] along [100], in 53.5 Å² and 180 atoms; the film is strained by +3.7% and −3.6% in the plane and +0.5% along its normal", "values": {"valence_offset_eV": -0.67, "conduction_offset_eV": -0.42, "work_of_separation_J_per_m2": 1.16, "shortest_distance_across_A": 2.59, "interface_dipole_eV": -0.89, "alignment": "staggered (type II), with the lower conduction edge in BaNiO₃ and the higher valence edge in BiGaO₃"}, "standard_errors": {}, "definitions": {"valence_offset_eV": "The film's valence edge less the substrate's.", "conduction_offset_eV": "The film's conduction edge less the substrate's.", "work_of_separation_J_per_m2": "The energy to part the interface into two relaxed slabs, with the film still strained.", "shortest_distance_across_A": "The shortest distance between an atom of the substrate and one of the film.", "interface_dipole_eV": "How far joining raises the film's levels against the substrate's, from where a common vacuum level puts them."}, "search": ["the learned potential PET-MAD, with D3's dispersion, relaxed 32 placings, and has a work of separation of 1.13 J/m² for this one", "BiGaO₃ ends, before relaxing and in one cell of its face, in Bi₂, O₄ at 1.2 Å, O₂ at 1.9 Å, Ga₄ at 2.6 Å (the cut goes through a plane of Bi₄, and leaves it partly filled, with Bi₂)", "BaNiO₃ ends, before relaxing and in one cell of its face, in BaO, O₂ at 0.9 Å, Ni₂ at 1.6 Å, O₂ at 2.3 Å"], "other_endings": [], "bonding": "shortest distance across 2.59 Å (O–Bi, the film's atom first); contacts within 1.17 times their covalent radii and 0.7 Å of both atoms' shortest: Ba–O 7.5 per nm² at 2.77–2.84 Å, Ni–Bi 3.7 per nm² at 3.12 Å", "structure": {"cell_A": [[5.413, 0.0, 0.0], [0.0, 9.878, 0.0], [0.0, 0.0, 57.6]], "symbols": "Bi Bi O O O O O O Ga Ga Ga Ga O O O O O O Bi Bi Bi Bi O O O O O O Ga Ga Ga Ga O O O O O O Bi Bi Bi Bi O O O O O O Ga Ga Ga Ga O O O O O O Bi Bi Bi Bi O O O O O O Ga Ga Ga Ga O O O O O O Bi Bi Ba O O O Ni Ni O O O Ba Ba O O O Ni Ni O O O Ba Ba O O O Ni Ni O O O Ba Ba O O O Ni Ni O O O Ba Ba O O O Ni Ni O O O Ba Ba O O O Ni Ni O O O Ba Ba O O O Ni Ni O O O Ba Ba O O O Ni Ni O O O Ba Ba O O O Ni Ni O O O Ba Ba O O O Ni Ni O O O Ba", "substrate_atoms": 80, "positions_from_the_learned_potential_A": [[4.05, 8.76, 6.83], [4.07, 3.83, 6.82], [3.37, 0.68, 7.52], [0.55, 9.03, 7.52], [4.76, 5.62, 7.51], [2.16, 4.09, 7.52], [3.08, 7.74, 8.47], [5.04, 2.81, 8.47], [4.22, 6.34, 9.08], [1.31, 3.54, 9.01], [1.4, 8.48, 9.01], [3.9, 1.41, 9.08], [2.5, 2.38, 9.84], [0.21, 7.32, 9.84], [2.17, 9.43, 10.4], [4.88, 0.55, 10.39], [0.54, 4.49, 10.4], [3.24, 5.49, 10.39], [4.05, 8.8, 11.6], [1.33, 1.16, 11.62], [1.37, 6.1, 11.62], [4.07, 3.86, 11.6], [3.22, 0.5, 12.8], [0.51, 9.37, 12.8], [4.9, 5.44, 12.8], [2.19, 4.44, 12.8], [2.71, 7.41, 13.46], [0.0, 2.47, 13.46], [4.06, 6.33, 14.18], [1.35, 3.55, 14.18], [1.35, 8.49, 14.18], [4.06, 1.39, 14.18], [2.71, 2.47, 14.9], [0.0, 7.41, 14.9], [2.19, 9.37, 15.57], [4.9, 0.5, 15.57], [0.51, 4.44, 15.57], [3.22, 5.44, 15.57], [4.06, 8.75, 16.75], [1.35, 1.13, 16.75], [1.35, 6.06, 16.75], [4.06, 3.81, 16.75], [3.22, 0.5, 17.94], [0.51, 9.37, 17.94], [4.9, 5.44, 17.94], [2.19, 4.44, 17.94], [2.71, 7.41, 18.61], [0.0, 2.47, 18.61], [4.06, 6.33, 19.32], [1.35, 3.55, 19.32], [1.35, 8.49, 19.32], [4.06, 1.39, 19.32], [2.71, 2.47, 20.04], [0.0, 7.41, 20.04], [2.19, 9.37, 20.71], [4.9, 0.5, 20.71], [0.51, 4.44, 20.71], [3.22, 5.44, 20.71], [4.07, 8.75, 21.9], [1.36, 1.12, 21.9], [1.35, 6.05, 21.9], [4.05, 3.81, 21.9], [3.22, 0.46, 23.12], [0.52, 9.38, 23.1], [4.9, 5.39, 23.12], [2.19, 4.44, 23.1], [2.76, 7.37, 23.66], [5.36, 2.43, 23.65], [4.08, 6.33, 24.5], [1.26, 3.53, 24.4], [1.44, 8.46, 24.4], [4.04, 1.39, 24.5], [2.58, 2.4, 25.11], [0.12, 7.34, 25.11], [2.18, 9.22, 25.87], [4.74, 0.83, 26.09], [0.53, 4.29, 25.87], [3.37, 5.76, 26.09], [1.38, 1.13, 26.71], [1.33, 6.06, 26.71], [4.06, 1.18, 50.78], [1.36, 1.19, 50.74], [0.11, 8.6, 50.02], [2.6, 8.6, 50.02], [1.36, 9.82, 49.34], [1.36, 7.37, 49.34], [2.59, 1.19, 48.61], [0.12, 1.19, 48.61], [1.36, 8.6, 47.9], [4.06, 8.6, 47.63], [1.36, 1.19, 46.02], [4.06, 1.19, 45.81], [2.84, 8.59, 45.1], [5.29, 8.61, 45.1], [4.06, 9.84, 44.38], [4.06, 7.37, 44.38], [5.28, 1.2, 43.66], [2.84, 1.18, 43.66], [4.06, 8.6, 42.95], [1.35, 8.6, 42.75], [4.06, 1.19, 41.13], [1.35, 1.19, 40.92], [0.13, 8.59, 40.22], [2.58, 8.61, 40.22], [1.36, 9.84, 39.49], [1.35, 7.37, 39.49], [2.58, 1.2, 38.77], [0.13, 1.18, 38.77], [1.35, 8.6, 38.07], [4.06, 8.6, 37.86], [1.36, 1.19, 36.24], [4.06, 1.19, 36.03], [2.84, 8.59, 35.33], [5.29, 8.61, 35.33], [4.06, 9.84, 34.61], [4.06, 7.37, 34.61], [5.28, 1.2, 33.88], [2.84, 1.18, 33.88], [4.06, 8.6, 33.18], [1.35, 8.47, 32.98], [4.08, 1.03, 31.34], [1.37, 0.74, 31.11], [0.12, 8.16, 30.4], [2.57, 8.13, 30.38], [1.36, 9.38, 29.69], [1.33, 6.92, 29.7], [2.62, 0.73, 28.96], [0.17, 0.74, 28.93], [1.33, 8.13, 28.28], [4.04, 8.52, 27.8], [4.06, 6.12, 50.78], [1.36, 6.13, 50.74], [0.11, 3.66, 50.02], [2.6, 3.66, 50.02], [1.36, 4.89, 49.34], [1.36, 2.43, 49.34], [2.59, 6.13, 48.61], [0.12, 6.13, 48.61], [1.36, 3.66, 47.9], [4.06, 3.66, 47.63], [1.36, 6.13, 46.02], [4.06, 6.13, 45.81], [2.84, 3.65, 45.1], [5.29, 3.67, 45.1], [4.06, 4.9, 44.38], [4.06, 2.43, 44.38], [5.28, 6.14, 43.66], [2.84, 6.12, 43.66], [4.06, 3.66, 42.95], [1.35, 3.66, 42.75], [4.06, 6.13, 41.13], [1.35, 6.13, 40.92], [0.13, 3.65, 40.22], [2.58, 3.67, 40.22], [1.36, 4.9, 39.49], [1.35, 2.43, 39.49], [2.58, 6.14, 38.77], [0.13, 6.12, 38.77], [1.35, 3.66, 38.07], [4.06, 3.66, 37.86], [1.36, 6.13, 36.24], [4.06, 6.13, 36.03], [2.84, 3.65, 35.33], [5.29, 3.67, 35.33], [4.06, 4.9, 34.61], [4.06, 2.43, 34.61], [5.28, 6.14, 33.88], [2.84, 6.12, 33.88], [4.06, 3.66, 33.18], [1.35, 3.52, 32.98], [4.05, 5.96, 31.34], [1.34, 5.67, 31.11], [0.14, 3.19, 30.39], [2.59, 3.22, 30.39], [1.35, 4.44, 29.69], [1.38, 1.98, 29.7], [2.54, 5.68, 28.93], [0.09, 5.67, 28.96], [1.38, 3.19, 28.28], [4.08, 3.58, 27.8]], "relaxed_positions_A": [[4.05, 8.76, 6.83], [4.07, 3.83, 6.82], [3.37, 0.68, 7.52], [0.55, 9.03, 7.52], [4.76, 5.62, 7.51], [2.16, 4.09, 7.52], [3.08, 7.74, 8.47], [5.04, 2.81, 8.47], [4.22, 6.34, 9.08], [1.31, 3.54, 9.01], [1.4, 8.48, 9.01], [3.9, 1.41, 9.08], [2.5, 2.38, 9.84], [0.21, 7.32, 9.84], [2.17, 9.43, 10.4], [4.88, 0.55, 10.39], [0.54, 4.49, 10.4], [3.24, 5.49, 10.39], [4.05, 8.8, 11.6], [1.33, 1.16, 11.62], [1.37, 6.1, 11.62], [4.07, 3.86, 11.6], [3.22, 0.5, 12.8], [0.51, 9.37, 12.8], [4.9, 5.44, 12.8], [2.19, 4.44, 12.8], [2.71, 7.41, 13.46], [0.0, 2.47, 13.46], [4.06, 6.33, 14.18], [1.35, 3.55, 14.18], [1.35, 8.49, 14.18], [4.06, 1.39, 14.18], [2.71, 2.47, 14.9], [0.0, 7.41, 14.9], [2.19, 9.37, 15.57], [4.9, 0.5, 15.57], [0.51, 4.44, 15.57], [3.22, 5.44, 15.57], [4.06, 8.75, 16.75], [1.35, 1.13, 16.75], [1.35, 6.06, 16.75], [4.06, 3.81, 16.75], [3.22, 0.5, 17.94], [0.51, 9.37, 17.94], [4.9, 5.44, 17.94], [2.19, 4.44, 17.94], [2.71, 7.41, 18.61], [0.0, 2.47, 18.61], [4.06, 6.33, 19.32], [1.35, 3.55, 19.32], [1.35, 8.49, 19.32], [4.06, 1.39, 19.32], [2.71, 2.47, 20.04], [0.0, 7.41, 20.04], [2.19, 9.37, 20.71], [4.9, 0.5, 20.71], [0.51, 4.44, 20.71], [3.22, 5.44, 20.71], [4.07, 8.75, 21.9], [1.36, 1.11, 21.89], [1.35, 6.05, 21.89], [4.05, 3.81, 21.9], [3.21, 0.45, 23.13], [0.51, 9.39, 23.1], [4.91, 5.39, 23.13], [2.2, 4.45, 23.1], [2.77, 7.38, 23.67], [5.35, 2.44, 23.67], [4.08, 6.33, 24.49], [1.26, 3.53, 24.39], [1.44, 8.47, 24.39], [4.04, 1.39, 24.49], [2.58, 2.39, 25.11], [0.13, 7.33, 25.11], [2.18, 9.25, 25.86], [4.76, 0.81, 26.07], [0.53, 4.31, 25.86], [3.36, 5.75, 26.07], [1.38, 1.14, 26.69], [1.33, 6.08, 26.69], [4.06, 1.21, 50.74], [1.36, 1.22, 50.7], [0.11, 8.63, 49.99], [2.6, 8.63, 49.98], [1.36, 9.85, 49.3], [1.36, 7.4, 49.3], [2.59, 1.22, 48.57], [0.12, 1.22, 48.57], [1.36, 8.63, 47.86], [4.06, 8.62, 47.59], [1.36, 1.22, 45.98], [4.06, 1.22, 45.77], [2.84, 8.62, 45.07], [5.29, 8.64, 45.07], [4.06, 9.86, 44.35], [4.06, 7.39, 44.35], [5.28, 1.23, 43.62], [2.84, 1.21, 43.62], [4.06, 8.63, 42.92], [1.36, 8.63, 42.71], [4.06, 1.22, 41.09], [1.36, 1.22, 40.89], [0.13, 8.62, 40.18], [2.58, 8.64, 40.18], [1.36, 9.86, 39.46], [1.36, 7.39, 39.46], [2.58, 1.23, 38.74], [0.13, 1.21, 38.73], [1.35, 8.63, 38.03], [4.06, 8.63, 37.82], [1.36, 1.22, 36.2], [4.06, 1.22, 36.0], [2.84, 8.62, 35.29], [5.29, 8.64, 35.29], [4.06, 9.86, 34.57], [4.06, 7.39, 34.57], [5.28, 1.23, 33.85], [2.84, 1.21, 33.85], [4.06, 8.63, 33.14], [1.35, 8.48, 32.94], [4.08, 1.04, 31.3], [1.37, 0.74, 31.1], [0.13, 8.16, 30.39], [2.57, 8.13, 30.38], [1.36, 9.38, 29.69], [1.33, 6.92, 29.69], [2.6, 0.72, 28.96], [0.17, 0.73, 28.94], [1.34, 8.14, 28.29], [4.04, 8.54, 27.78], [4.06, 6.15, 50.74], [1.36, 6.16, 50.7], [0.11, 3.69, 49.99], [2.6, 3.69, 49.98], [1.36, 4.91, 49.3], [1.36, 2.46, 49.3], [2.59, 6.16, 48.57], [0.12, 6.16, 48.57], [1.36, 3.69, 47.86], [4.06, 3.69, 47.59], [1.36, 6.16, 45.98], [4.06, 6.16, 45.77], [2.84, 3.68, 45.07], [5.29, 3.7, 45.07], [4.06, 4.92, 44.35], [4.06, 2.46, 44.35], [5.28, 6.17, 43.62], [2.84, 6.15, 43.62], [4.06, 3.69, 42.92], [1.36, 3.69, 42.71], [4.06, 6.16, 41.09], [1.36, 6.16, 40.89], [0.13, 3.68, 40.18], [2.58, 3.7, 40.18], [1.36, 4.92, 39.46], [1.36, 2.46, 39.46], [2.58, 6.17, 38.74], [0.13, 6.15, 38.73], [1.35, 3.69, 38.03], [4.06, 3.69, 37.82], [1.36, 6.16, 36.2], [4.06, 6.16, 36.0], [2.84, 3.68, 35.29], [5.29, 3.7, 35.29], [4.06, 4.92, 34.57], [4.06, 2.46, 34.57], [5.28, 6.17, 33.85], [2.84, 6.15, 33.85], [4.06, 3.69, 33.14], [1.35, 3.54, 32.94], [4.05, 5.98, 31.3], [1.34, 5.68, 31.1], [0.14, 3.19, 30.38], [2.58, 3.22, 30.38], [1.35, 4.44, 29.68], [1.38, 1.98, 29.69], [2.54, 5.67, 28.94], [0.11, 5.66, 28.96], [1.37, 3.2, 28.29], [4.08, 3.6, 27.78]], "largest_force_eV_per_A": 0.018}, "notes_on_the_results": {"warnings": ["BiGaO₃'s bare levels, and so the dipole, are those of its partly filled plane, and may be far from a real surface's. So may the line-up, where the crystals hardly bond."]}, "run_times": ["structure search with the learned potential PET-MAD and D3 (180 atoms): 520 s on 16 vCPUs (AMD EPYC).", "r²SCAN+rVV10 potentials and edges of a bulk crystal in our DFT code, 2 runs (10 to 20 atoms): 5 to 7 s each on 16 vCPUs (AMD EPYC).", "HSE06 band edges of a bulk crystal in our DFT code (20 atoms): 26 s on 60 vCPUs (AMD EPYC).", "HSE06 band edges of a bulk crystal in our DFT code (10 atoms): 9 s on 16 vCPUs (AMD EPYC).", "r²SCAN+rVV10 relaxation of a slab in our DFT code, 3 runs (80 to 180 atoms): 120 to 2,964 s each on 16 vCPUs (Intel Xeon).", "r²SCAN+rVV10 single point of a slab in our DFT code, 3 runs (80 to 180 atoms): 40 to 196 s each on 16 vCPUs (AMD EPYC, Intel Xeon)."]}